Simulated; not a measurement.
{"material": "Pm-3m Ti₃InN(111) on Cmce Bi₂TeO₆(110)", "family": "metals on semiconductors and insulators", "design": {"substrate": "Bi2TeO6", "film": "Ti3InN", "fit": 1}, "method": "One abrupt interface between two stoichiometric slabs in vacuum, at 0 K, with the film strained to the substrate. Indices are on the axes of each space group's standard setting. Each crystal was relaxed beforehand in r²SCAN+rVV10 in VASP. The learned potential PET-MAD ranked its faces and endings, and with D3 chose the arrangement, and but for magnetic metals and some other magnets set the film's thinning and inner displacements and each slab's far face, which DFT holds as they are. r²SCAN+rVV10 in our DFT code (PAW, 480 eV, dipole correction) relaxed up to 6 Å on each side of the interface, and the same atoms of each slab alone, for up to three pairs of endings. The values are those of the pair with the highest work of separation less the cost of its two cuts, which is the potential's less what the bare slabs gain in DFT. Band edges are those of the unstrained bulk crystals in HSE06, plus any spin–orbit shift from r²SCAN in VASP, lined up by the atoms' potentials in each slab's middle, and followed to the interface along any field there.", "check_against_measurements": {"summary": "The barriers were compared with published measurements on 249 pairs, whatever face was measured and with a pair's two barriers related by its measured gap, and were 0.45 eV off for electrons and 0.53 for holes (root mean square), with the largest misses on wide gaps. Their differences between two substrates under one metal beat predicting none, though for electrons only narrowly without the gaps of over 5 eV, but those between two metals on one substrate didn't: they were 0.44 eV off against 0.38, though 70% of those measured at 0.2 eV or more had the right sign. The works were compared with those of 62 pairs, mostly from liquid drops on ceramics or glass and then raised by 28% (the median by which the solid metals' calculated surface energies exceed their liquids' measured surface tensions), and were 0.76 J/m² too high on average, most of all on nitrides, SiC and diamond, and their differences were worse than predicting none (1.04 against 0.54 J/m²). The dipole is unchecked. Where two metals' barriers were calculated to differ by 0.65 eV or more, the measured difference was typically a third of that, so a ranking of metals is the calculation's, and may not hold in real contacts. The 25 electron barriers that were calculated at 0.6 eV or less, with 1.5 eV or more for holes, were 0.5 eV too low on average. About a fifth of the library was added after this comparison: most of its magnets, ordered alloys and semimetals, every crystal of over 24 atoms, and those with Pr, Nd or a noble gas. Eleven electron barriers with those metals, seven of them Cr's, were then 0.77 eV off, or 0.43 without Cr on BN, which was 2.2 eV too low. Three more were stopped unfinished.", "properties": {"electron barrier": {"bar": "missed, with an error in a change of substrate of 0.63 eV, against a bar of 0.40 and 1.31 for predicting no change", "least_change_taken_as_resolved": "0.65 eV"}, "hole barrier": {"bar": "missed, with an error in a change of substrate of 0.80 eV, against a bar of 0.40 and 1.71 for predicting no change", "least_change_taken_as_resolved": "0.8 eV"}}, "failed": {"a barrier's change between two metals on one substrate": "an error of 0.44 eV, against a bar of 0.40 and 0.38 for predicting no change", "work of separation": "an error in a change of 1.04 J/m², against a bar of 0.45 and 0.54 for predicting no change"}}, "known_limit": "Against measurements of liquid metals on crystals with a gap, this method's works of separation did worse than predicting no change. They are those of ideal, clean faces, and can be many times the measured ones, above all on diamond, SiC and nitrides. Our DFT code often warns that a k-mesh, which is shifted off Γ, lacks the crystal's symmetry. For 107 bulk crystals with that warning, the HSE06 gaps were within 0.1 eV of VASP's. Its effect on the slabs is untested.", "warnings": ["Nothing tests how far the two crystals would react in time, or whether this interface could be grown. Other faces, endings or oxygen contents can give very different values."], "caution": "Some of these results are doubtful; see the notes after them.", "substrate": {"formula": "Bi2TeO6", "space_group": "Cmce", "lattice_lengths_A": [5.362, 16.491, 5.373], "face": "(110)", "cells_in_the_ending": 1, "outer_planes_before_relaxing": "O, Bi at 0.5 Å, O at 0.8 Å, TeO₂ at 1.4 Å (the cut goes through a plane of BiO₂, and leaves it partly filled, with O)", "on_the_relaxed_bare_face": "each element's outermost atom lies at a depth of 0.0 Å for O, 0.8 Å for Bi and 1.7 Å for Te", "hse06_gap_eV": 2.97, "r2scan_rvv10_gap_without_spin_orbit_coupling_eV": 2.15, "spin_orbit_coupling_included": true, "bare_ionisation_energy_eV": 7.42, "bare_electron_affinity_eV": 4.45}, "film": {"formula": "Ti3InN", "space_group": "Pm-3m", "lattice_lengths_A": [4.179, 4.179, 4.179], "face": "(111)", "cells_in_the_ending": 1, "outer_planes_before_relaxing": "Ti₃In, N at 1.2 Å, Ti₃In at 2.4 Å", "on_the_relaxed_bare_face": "each element's outermost atom lies at a depth of 0.0 Å for In, 0.4 Å for Ti and 1.5 Å for N", "note": "The lattice lengths are the unstrained crystal's, and the bare levels the strained film's.", "bare_work_function_eV": 4.57}, "fit": "3 cells of Ti₃InN(111) on 2 of Bi₂TeO₆(110), with [1-21] along [1-12], in 93.2 Å² and 219 atoms; the film is strained by +5.0% and −2.2% in the plane and −1.2% along its normal", "values": {"electron_barrier_eV": -0.01, "hole_barrier_eV": 2.98, "work_of_separation_J_per_m2": 4.19, "shortest_distance_across_A": 1.78, "interface_dipole_eV": 0.13}, "standard_errors": {"electron_barrier_eV": 0.2, "hole_barrier_eV": 0.2, "interface_dipole_eV": 0.2}, "definitions": {"electron_barrier_eV": "The substrate's conduction edge less the Fermi level.", "hole_barrier_eV": "The Fermi level less the substrate's valence edge.", "work_of_separation_J_per_m2": "The energy to part the interface into two relaxed slabs, with the film still strained.", "shortest_distance_across_A": "The shortest distance between an atom of the substrate and one of the film.", "interface_dipole_eV": "How far joining raises the film's levels against the substrate's, from where a common vacuum level puts them.", "standard_errors": "Rough allowances for tied endings, a field in a slab, charge in r²SCAN's bands or a semimetal's gap on the k-mesh. They aren't statistical, and leave out the method's own error."}, "search": ["the learned potential PET-MAD, with D3's dispersion, relaxed 96 placings of 6 pairs of endings, and has a work of separation of 4.35 J/m² for this one", "Bi₂TeO₆ ends, before relaxing and in one cell of its face, in O, Bi at 0.5 Å, O at 0.8 Å, TeO₂ at 1.4 Å (the cut goes through a plane of BiO₂, and leaves it partly filled, with O)", "Ti₃InN ends, before relaxing and in one cell of its face, in Ti₃In, N at 1.2 Å, Ti₃In at 2.4 Å"], "other_endings": ["in the same DFT with Bi₂TeO₆ ending in BiO, O at 0.6 Å, TeO₂ at 1.1 Å, O at 1.7 Å (the cut goes through a plane of BiO₂, and leaves it partly filled, with BiO) and Ti₃InN ending in N, Ti₃In at 1.2 Å, N at 2.4 Å, which ranks 1.01 J/m² behind: electron barrier 0.10 eV, hole barrier 2.86 eV, dipole +0.09 eV and work of separation 3.16 J/m², with a bare ionisation energy of 7.62 eV for Bi₂TeO₆, a bare work function of 4.85 eV for Ti₃InN and Ti–O nearest across (its joined cell's furthest atom, of O, moved 2.52 Å; less sure, for charge in r²SCAN's own bands, a rearranged joined cell and the start of a reaction or of mixing)", "in the same DFT with Ti₃InN ending in N, Ti₃In at 1.2 Å, N at 2.4 Å, which ranks 1.10 J/m² behind: electron barrier −0.01 eV, hole barrier 2.98 eV, dipole +0.41 eV and work of separation 3.07 J/m², with a bare work function of 4.85 eV for Ti₃InN and Ti–O nearest across (its joined cell's furthest atom, of O, moved 2.93 Å; less sure, for charge in r²SCAN's own bands, a negative barrier, a rearranged joined cell, a rearranged bare slab and the start of a reaction or of mixing)"], "bonding": "shortest distance across 1.78 Å (Ti–O, the film's atom first); contacts within 1.17 times their covalent radii and 0.7 Å of both atoms' shortest: Ti–O 15.0 per nm² at 1.78–2.07 Å, In–Bi 1.1 per nm² at 3.29 Å", "structure": {"cell_A": [[5.373, 8.67, 0.0], [-5.373, 8.67, 0.0], [0.0, 0.0, 46.08]], "symbols": "O Bi O O Te O O Bi O O Bi O O Te O O Bi O O Bi O O Te O O Bi O O Bi O O Te O O Bi O O Bi O O Te O O Bi O O Bi O O Te O O Bi O O Bi O O Te O O Bi O O Bi O O Te O O Bi O O Bi O O Te O O Bi O O Bi O O Te O O Bi O O Bi O O Te O O Bi O O Bi O O Te O O Bi O O Bi O O Te O O Bi O O Bi O O Te O O Bi O O Bi O O Te O O Bi O O Bi O O Te O O Bi O N Ti Ti Ti In N Ti Ti Ti In N Ti Ti Ti In N Ti Ti Ti In N Ti Ti Ti In N Ti Ti Ti In N Ti Ti Ti In N Ti Ti Ti In N Ti Ti Ti In N Ti Ti Ti In N Ti Ti Ti In N Ti Ti Ti In N Ti Ti Ti In N Ti Ti Ti In N Ti Ti Ti In", "substrate_atoms": 144, "positions_from_the_learned_potential_A": [[-1.58, 11.17, 6.55], [0.05, 5.44, 7.36], [2.17, 4.55, 7.4], [4.05, 7.05, 7.9], [-2.68, 11.49, 7.97], [1.27, 7.09, 7.8], [-2.54, 9.76, 8.71], [-0.12, 8.69, 8.65], [-1.69, 12.36, 9.34], [0.9, 2.76, 8.92], [2.61, 6.43, 9.43], [0.28, 5.32, 9.59], [3.99, 8.03, 10.4], [-0.04, 3.63, 10.42], [1.25, 8.03, 10.36], [-0.38, 10.59, 11.1], [-2.66, 9.64, 11.22], [-1.11, 13.26, 11.71], [1.56, 3.71, 11.54], [0.03, 7.27, 12.1], [2.29, 6.26, 12.39], [-1.34, 8.88, 12.95], [2.69, 4.53, 12.96], [-4.03, 8.84, 12.96], [-2.29, 11.46, 13.52], [-0.05, 10.5, 13.83], [-1.34, 14.03, 14.09], [1.34, 4.52, 14.37], [2.63, 8.05, 14.63], [0.39, 7.09, 14.94], [-1.34, 9.71, 15.5], [-0.0, 5.35, 15.51], [-4.03, 9.67, 15.51], [-0.39, 12.29, 16.07], [-2.63, 11.33, 16.38], [-1.34, 14.86, 16.64], [1.34, 5.35, 16.92], [0.05, 0.21, 17.18], [2.29, 7.92, 17.49], [-1.34, 10.54, 18.05], [2.69, 6.18, 18.06], [-4.03, 10.5, 18.06], [-2.29, 13.12, 18.62], [-0.05, 12.16, 18.93], [4.03, 7.02, 19.19], [1.34, 6.18, 19.47], [-2.74, 9.71, 19.73], [-4.98, 8.74, 20.04], [-1.34, 11.37, 20.6], [-0.0, 7.01, 20.6], [1.34, 2.66, 20.61], [-0.39, 13.95, 21.17], [-2.72, 12.93, 21.42], [3.86, 7.82, 21.62], [1.11, 7.25, 22.25], [0.03, 1.75, 22.18], [-3.13, 9.68, 22.71], [-1.41, 12.11, 23.24], [2.75, 7.74, 23.21], [1.23, 3.4, 23.13], [3.03, 5.87, 23.42], [-0.14, 13.85, 23.69], [-0.89, 7.13, 25.47], [1.81, 7.74, 25.02], [-2.9, 11.07, 24.59], [-0.44, 1.77, 25.11], [-1.37, 12.22, 27.28], [5.0, 8.73, 25.9], [1.57, 4.21, 25.69], [0.58, 15.44, 28.03], [3.11, 5.42, 26.5], [2.22, 9.61, 28.46], [3.79, 11.17, 6.55], [0.05, 14.11, 7.36], [2.17, 13.22, 7.4], [-1.32, 7.05, 7.9], [2.7, 11.49, 7.97], [-4.1, 7.09, 7.8], [2.84, 9.76, 8.71], [5.26, 8.69, 8.65], [-1.69, 3.69, 9.34], [0.9, 11.43, 8.92], [-2.76, 6.43, 9.43], [0.28, 13.99, 9.59], [-1.39, 8.03, 10.4], [-0.04, 12.3, 10.42], [-4.12, 8.03, 10.36], [-0.38, 1.92, 11.1], [2.71, 9.64, 11.22], [-1.11, 4.59, 11.71], [1.56, 12.38, 11.54], [0.03, 15.94, 12.1], [-3.08, 6.26, 12.39], [4.03, 8.88, 12.95], [-2.69, 4.53, 12.96], [1.34, 8.84, 12.96], [3.08, 11.46, 13.52], [-0.05, 1.83, 13.83], [-1.34, 5.36, 14.09], [1.34, 13.19, 14.37], [-2.74, 8.05, 14.63], [0.39, 15.76, 14.94], [4.03, 9.71, 15.5], [-0.0, 14.02, 15.51], [1.34, 9.67, 15.51], [-0.39, 3.62, 16.07], [2.74, 11.33, 16.38], [-1.34, 6.19, 16.64], [1.34, 14.02, 16.92], [0.05, 8.88, 17.18], [-3.08, 7.92, 17.49], [4.03, 10.54, 18.05], [-2.69, 6.18, 18.06], [1.34, 10.5, 18.06], [-2.29, 4.45, 18.62], [-0.05, 3.49, 18.93], [-1.34, 7.02, 19.19], [1.34, 14.85, 19.47], [2.63, 9.71, 19.73], [0.39, 8.74, 20.04], [-1.34, 2.7, 20.6], [0.0, 15.68, 20.6], [1.34, 11.33, 20.61], [-0.39, 5.28, 21.17], [-2.58, 4.37, 21.47], [-1.44, 7.93, 21.69], [-4.23, 7.09, 22.23], [0.09, 10.51, 22.23], [2.46, 9.61, 23.03], [-1.39, 3.37, 23.15], [-2.62, 7.75, 23.22], [1.27, 12.18, 23.22], [-2.23, 5.82, 23.29], [-0.1, 5.06, 24.14], [4.5, 7.92, 24.17], [-3.93, 8.48, 25.68], [2.82, 11.37, 24.78], [-0.4, 9.77, 24.65], [-1.5, 4.37, 25.69], [0.22, 8.57, 25.91], [1.45, 12.61, 27.75], [0.32, 6.81, 28.06], [-2.7, 6.08, 26.49], [0.26, 1.06, 28.02], [4.05, 6.73, 39.53], [2.31, 12.51, 38.76], [-0.36, 11.09, 38.8], [-0.36, 13.92, 38.8], [2.27, 3.84, 38.71], [0.48, 12.51, 37.52], [-1.34, 12.51, 36.34], [1.36, 13.96, 36.32], [1.36, 5.28, 36.32], [4.06, 6.73, 36.28], [2.24, 3.84, 35.14], [0.44, 3.84, 33.95], [3.12, 5.29, 33.94], [-2.25, 11.07, 33.95], [0.44, 12.51, 33.95], [4.03, 6.72, 32.77], [2.19, 12.5, 31.47], [-0.47, 11.02, 31.49], [-0.48, 13.92, 31.55], [2.2, 3.85, 31.53], [0.35, 12.48, 30.28], [-1.52, 12.46, 29.02], [1.12, 2.39, 29.18], [1.24, 5.44, 29.12], [3.82, 6.75, 29.32], [-1.33, 9.62, 39.53], [2.31, 6.73, 38.76], [-0.36, 5.31, 38.8], [-0.36, 8.14, 38.8], [-3.11, 6.73, 38.71], [0.48, 6.73, 37.52], [-1.34, 6.73, 36.34], [1.36, 8.18, 36.32], [-4.01, 8.17, 36.32], [-1.32, 9.62, 36.28], [-3.13, 6.73, 35.14], [0.44, 15.4, 33.95], [-2.25, 8.18, 33.94], [-2.25, 5.29, 33.95], [0.44, 6.73, 33.95], [-1.35, 9.65, 32.77], [2.23, 6.74, 31.66], [-0.49, 5.25, 31.62], [-0.51, 8.21, 31.6], [-3.2, 6.72, 31.51], [0.42, 6.73, 30.56], [-1.33, 6.74, 29.2], [1.14, 13.97, 29.06], [-4.3, 8.24, 29.09], [-1.54, 9.56, 29.09], [-1.33, 3.84, 39.53], [-3.06, 9.62, 38.76], [5.01, 8.2, 38.8], [-0.36, 2.36, 38.8], [2.27, 9.62, 38.71], [0.48, 0.95, 37.52], [4.03, 9.62, 36.34], [1.36, 2.4, 36.32], [1.36, 11.06, 36.32], [-1.32, 3.84, 36.28], [2.24, 9.62, 35.14], [0.44, 9.62, 33.95], [3.12, 11.07, 33.94], [3.12, 8.18, 33.95], [0.44, 0.95, 33.95], [-1.41, 3.85, 32.78], [-3.12, 9.62, 31.59], [4.87, 8.16, 31.56], [-0.51, 2.44, 31.61], [2.19, 9.63, 31.63], [0.44, 0.99, 30.53], [4.02, 9.71, 29.22], [1.15, 8.15, 29.2], [1.28, 11.24, 28.95], [-1.36, 3.93, 29.15]], "relaxed_positions_A": [[-1.58, 11.17, 6.55], [0.05, 5.44, 7.36], [2.17, 4.55, 7.4], [4.05, 7.05, 7.9], [-2.68, 11.49, 7.97], [1.27, 7.09, 7.8], [-2.54, 9.76, 8.71], [-0.12, 8.69, 8.65], [-1.69, 12.36, 9.34], [0.9, 2.76, 8.92], [2.61, 6.43, 9.43], [0.28, 5.32, 9.59], [3.99, 8.03, 10.4], [-0.04, 3.63, 10.42], [1.25, 8.03, 10.36], [-0.38, 10.59, 11.1], [-2.66, 9.64, 11.22], [-1.11, 13.26, 11.71], [1.56, 3.71, 11.54], [0.03, 7.27, 12.1], [2.29, 6.26, 12.39], [-1.34, 8.88, 12.95], [2.69, 4.53, 12.96], [-4.03, 8.84, 12.96], [-2.29, 11.46, 13.52], [-0.05, 10.5, 13.83], [-1.34, 14.03, 14.09], [1.34, 4.52, 14.37], [2.63, 8.05, 14.63], [0.39, 7.09, 14.94], [-1.34, 9.71, 15.5], [0.0, 5.35, 15.51], [-4.03, 9.67, 15.51], [-0.39, 12.29, 16.07], [-2.63, 11.33, 16.38], [-1.34, 14.86, 16.64], [1.34, 5.35, 16.92], [0.05, 0.21, 17.18], [2.29, 7.92, 17.49], [-1.34, 10.54, 18.05], [2.69, 6.18, 18.06], [-4.03, 10.5, 18.06], [-2.29, 13.12, 18.62], [-0.05, 12.16, 18.93], [4.03, 7.02, 19.19], [1.34, 6.18, 19.47], [-2.74, 9.71, 19.73], [-4.98, 8.74, 20.04], [-1.34, 11.37, 20.6], [0.0, 7.01, 20.6], [1.34, 2.66, 20.61], [-0.39, 13.95, 21.17], [-2.7, 12.92, 21.47], [3.86, 7.82, 21.61], [1.13, 7.24, 22.22], [0.01, 1.75, 22.17], [-3.08, 9.67, 22.66], [-1.43, 12.11, 23.24], [2.76, 7.74, 23.2], [1.23, 3.35, 23.12], [3.0, 5.87, 23.42], [-0.22, 13.85, 23.89], [-0.83, 7.15, 25.4], [1.84, 7.78, 24.97], [-2.88, 10.99, 24.58], [-0.53, 1.75, 25.09], [-1.53, 12.03, 27.38], [5.02, 8.73, 25.88], [1.52, 4.09, 25.63], [0.73, 15.52, 27.96], [3.03, 5.27, 26.53], [2.22, 9.71, 28.42], [3.79, 11.17, 6.55], [0.05, 14.11, 7.36], [2.17, 13.22, 7.4], [-1.32, 7.05, 7.9], [2.7, 11.49, 7.97], [-4.1, 7.09, 7.8], [2.84, 9.76, 8.71], [5.26, 8.69, 8.65], [-1.69, 3.69, 9.34], [0.9, 11.43, 8.92], [-2.76, 6.43, 9.43], [0.28, 13.99, 9.59], [-1.39, 8.03, 10.4], [-0.04, 12.3, 10.42], [-4.12, 8.03, 10.36], [-0.38, 1.92, 11.1], [2.71, 9.64, 11.22], [-1.11, 4.59, 11.71], [1.56, 12.38, 11.54], [0.03, 15.94, 12.1], [-3.08, 6.26, 12.39], [4.03, 8.88, 12.95], [-2.69, 4.53, 12.96], [1.34, 8.84, 12.96], [3.08, 11.46, 13.52], [-0.05, 1.83, 13.83], [-1.34, 5.36, 14.09], [1.34, 13.19, 14.37], [-2.74, 8.05, 14.63], [0.39, 15.76, 14.94], [4.03, 9.71, 15.5], [0.0, 14.02, 15.51], [1.34, 9.67, 15.51], [-0.39, 3.62, 16.07], [2.74, 11.33, 16.38], [-1.34, 6.19, 16.64], [1.34, 14.02, 16.92], [0.05, 8.88, 17.18], [-3.08, 7.92, 17.49], [4.03, 10.54, 18.05], [-2.69, 6.18, 18.06], [1.34, 10.5, 18.06], [-2.29, 4.45, 18.62], [-0.05, 3.49, 18.93], [-1.34, 7.02, 19.19], [1.34, 14.85, 19.47], [2.63, 9.71, 19.73], [0.39, 8.74, 20.04], [-1.34, 2.7, 20.6], [0.0, 15.68, 20.6], [1.34, 11.33, 20.61], [-0.39, 5.28, 21.17], [-2.61, 4.38, 21.55], [-1.42, 7.92, 21.67], [-4.19, 7.13, 22.17], [0.1, 10.54, 22.27], [2.48, 9.59, 22.98], [-1.41, 3.36, 23.17], [-2.61, 7.73, 23.18], [1.26, 12.19, 23.26], [-2.23, 5.82, 23.29], [-0.07, 5.01, 24.16], [4.49, 7.87, 24.17], [-3.94, 8.6, 25.53], [2.8, 11.38, 24.82], [-0.35, 9.81, 24.68], [-1.51, 4.38, 25.7], [0.27, 8.58, 25.92], [1.4, 12.66, 27.75], [0.39, 6.87, 28.05], [-2.62, 6.17, 26.53], [0.29, 1.06, 27.99], [4.09, 6.79, 39.55], [2.36, 12.57, 38.78], [-0.31, 11.16, 38.81], [-0.32, 13.99, 38.82], [2.31, 3.9, 38.73], [0.53, 12.57, 37.54], [-1.3, 12.57, 36.36], [1.41, 14.02, 36.34], [1.41, 5.34, 36.34], [4.1, 6.79, 36.3], [2.29, 3.9, 35.16], [0.48, 3.9, 33.97], [3.17, 5.35, 33.96], [-2.21, 11.13, 33.97], [0.48, 12.57, 33.97], [4.06, 6.78, 32.79], [2.21, 12.54, 31.52], [-0.42, 11.07, 31.5], [-0.45, 13.98, 31.58], [2.2, 3.9, 31.53], [0.35, 12.56, 30.29], [-1.56, 12.48, 29.1], [1.07, 2.47, 29.15], [1.25, 5.49, 29.13], [3.83, 6.81, 29.33], [-1.28, 9.68, 39.55], [2.36, 6.79, 38.78], [-0.31, 5.38, 38.81], [-0.32, 8.2, 38.82], [-3.06, 6.79, 38.73], [0.53, 6.79, 37.54], [-1.3, 6.79, 36.36], [1.41, 8.24, 36.34], [-3.97, 8.23, 36.34], [-1.27, 9.68, 36.3], [-3.08, 6.8, 35.16], [0.48, 15.46, 33.97], [-2.2, 8.24, 33.96], [-2.21, 5.35, 33.97], [0.48, 6.79, 33.97], [-1.33, 9.71, 32.78], [2.22, 6.8, 31.72], [-0.46, 5.31, 31.63], [-0.46, 8.25, 31.62], [-3.14, 6.79, 31.47], [0.46, 6.78, 30.54], [-1.25, 6.79, 29.19], [1.05, 14.01, 29.05], [-4.28, 8.32, 29.1], [-1.5, 9.57, 29.1], [-1.28, 3.9, 39.55], [-3.02, 9.68, 38.78], [5.06, 8.27, 38.81], [-0.32, 2.42, 38.82], [2.31, 9.68, 38.73], [0.53, 1.01, 37.54], [4.08, 9.68, 36.36], [1.41, 2.46, 36.34], [1.41, 11.12, 36.34], [-1.27, 3.9, 36.3], [2.29, 9.69, 35.16], [0.48, 9.68, 33.97], [3.17, 11.13, 33.96], [3.17, 8.24, 33.97], [0.48, 1.01, 33.97], [-1.37, 3.91, 32.79], [-3.1, 9.71, 31.58], [4.92, 8.2, 31.6], [-0.49, 2.47, 31.66], [2.23, 9.68, 31.61], [0.43, 1.05, 30.5], [4.02, 9.81, 29.23], [1.24, 8.22, 29.21], [1.26, 11.29, 28.97], [-1.35, 3.98, 29.17]], "largest_force_eV_per_A": 0.05}, "notes_on_the_results": {"warnings": ["Bi₂TeO₆'s bare levels, and so the dipole, are those of its partly filled plane, and may be far from a real surface's. So may the line-up, where the crystals hardly bond.", "The Fermi level has reached r²SCAN's own conduction band, whose carriers hold it back, so the barriers are less sure. The edges are read just behind the relaxed atoms.", "A negative barrier's size isn't reliable, since the edges were corrected after the charge had settled, and the k-mesh misses the band's extremum. It means that there is little or no barrier, and that the other is about the gap.", "The joined cell has rearranged, moving an atom of O in Bi₂TeO₆ by 2.1 Å, and another search could end elsewhere.", "The crystals have begun to react or mix, and the values include that. These atoms have lost at least half of their shortest bonds to their own crystal, and are bonded to the other: 2 O of Bi₂TeO₆ (from Bi to Ti) and 3 O of Bi₂TeO₆ (from Te to Ti).", "Alone, the slab of Bi₂TeO₆ has rearranged, moving an atom of O by 1.2 Å. Its bare levels are that slab's, and the work is measured against it."]}, "run_times": ["structure search with the learned potential PET-MAD and D3 (219 atoms): 1,299 s on 16 vCPUs (Intel Xeon).", "r²SCAN+rVV10 potentials and edges of a bulk crystal in our DFT code (18 atoms): 8 s on 16 vCPUs (AMD EPYC).", "HSE06 band edges of a bulk crystal in our DFT code (18 atoms): 26 s on 16 vCPUs (Intel Xeon).", "r²SCAN+rVV10 relaxation of a slab in our DFT code, 7 runs (75 to 219 atoms): 86 to 1,895 s each on 16 vCPUs (AMD EPYC, Intel Xeon).", "r²SCAN+rVV10 single point of a slab in our DFT code, 3 runs (219 atoms): 290 to 630 s each on 60 vCPUs (AMD EPYC).", "r²SCAN+rVV10 single point of a slab in our DFT code, 4 runs (75 to 144 atoms): 104 to 303 s each on 16 vCPUs (AMD EPYC, Intel Xeon)."]}